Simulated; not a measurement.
{"material": "Fd-3m HfMo₂(100) on Fd-3m Gd₂Ti₂O₇(100)", "family": "metals on semiconductors and insulators", "design": {"substrate": "Gd2Ti2O7", "film": "HfMo2", "fit": 1}, "method": "One abrupt interface between two stoichiometric slabs in vacuum, at 0 K, with the film strained to the substrate. Indices are on the axes of each space group's standard setting. Each crystal was relaxed beforehand in r²SCAN+rVV10 in VASP. The learned potential PET-MAD ranked its faces and endings, and with D3 chose the arrangement, and but for magnetic metals and some other magnets set the film's thinning and inner displacements and each slab's far face, which DFT holds as they are. r²SCAN+rVV10 in our DFT code (PAW, 480 eV, dipole correction) relaxed up to 6 Å on each side of the interface, and the same atoms of each slab alone, for up to three pairs of endings. The values are those of the pair with the highest work of separation less the cost of its two cuts, which is the potential's less what the bare slabs gain in DFT. Band edges are those of the unstrained bulk crystals in HSE06, plus any spin–orbit shift from r²SCAN in VASP, lined up by the atoms' potentials in each slab's middle, and followed to the interface along any field there.", "check_against_measurements": {"summary": "The barriers were compared with published measurements on 249 pairs, whatever face was measured and with a pair's two barriers related by its measured gap, and were 0.45 eV off for electrons and 0.53 for holes (root mean square), with the largest misses on wide gaps. Their differences between two substrates under one metal beat predicting none, though for electrons only narrowly without the gaps of over 5 eV, but those between two metals on one substrate didn't: they were 0.44 eV off against 0.38, though 70% of those measured at 0.2 eV or more had the right sign. The works were compared with those of 62 pairs, mostly from liquid drops on ceramics or glass and then raised by 28% (the median by which the solid metals' calculated surface energies exceed their liquids' measured surface tensions), and were 0.76 J/m² too high on average, most of all on nitrides, SiC and diamond, and their differences were worse than predicting none (1.04 against 0.54 J/m²). The dipole is unchecked. Where two metals' barriers were calculated to differ by 0.65 eV or more, the measured difference was typically a third of that, so a ranking of metals is the calculation's, and may not hold in real contacts. The 25 electron barriers that were calculated at 0.6 eV or less, with 1.5 eV or more for holes, were 0.5 eV too low on average. About a fifth of the library was added after this comparison: most of its magnets, ordered alloys and semimetals, every crystal of over 24 atoms, and those with Pr, Nd or a noble gas. Eleven electron barriers with those metals, seven of them Cr's, were then 0.77 eV off, or 0.43 without Cr on BN, which was 2.2 eV too low. Three more were stopped unfinished.", "properties": {"electron barrier": {"bar": "missed, with an error in a change of substrate of 0.63 eV, against a bar of 0.40 and 1.31 for predicting no change", "least_change_taken_as_resolved": "0.65 eV"}, "hole barrier": {"bar": "missed, with an error in a change of substrate of 0.80 eV, against a bar of 0.40 and 1.71 for predicting no change", "least_change_taken_as_resolved": "0.8 eV"}}, "failed": {"a barrier's change between two metals on one substrate": "an error of 0.44 eV, against a bar of 0.40 and 0.38 for predicting no change", "work of separation": "an error in a change of 1.04 J/m², against a bar of 0.45 and 0.54 for predicting no change"}}, "known_limit": "Against measurements of liquid metals on crystals with a gap, this method's works of separation did worse than predicting no change. They are those of ideal, clean faces, and can be many times the measured ones, above all on diamond, SiC and nitrides. Where our DFT code holds a lanthanide's 4f shell in the core, it uses pslibrary's PAW files with an added f projector. That projector was set by agreement with VASP, so a repeat in VASP isn't wholly independent.", "warnings": ["The 4f electrons of Gd are held in the core, as for a trivalent atom, by pslibrary's PAW files with an added f projector that was set by agreement with VASP.", "Nothing tests how far the two crystals would react in time, or whether this interface could be grown. Other faces, endings or oxygen contents can give very different values."], "caution": "Some of these results are doubtful; see the notes after them.", "substrate": {"formula": "Gd2Ti2O7", "space_group": "Fd-3m", "lattice_lengths_A": [10.132, 10.132, 10.132], "face": "(100)", "cells_in_the_ending": 1, "outer_planes_before_relaxing": "O, GdTi at 1.3 Å, O at 2.1 Å, O₄ at 2.5 Å (the cut goes through a plane of O₅, and leaves it partly filled, with O)", "on_the_relaxed_bare_face": "each element's outermost atom lies at a depth of 0.0 Å for O, 1.2 Å for Gd and 1.3 Å for Ti", "hse06_gap_eV": 4.49, "r2scan_rvv10_gap_without_spin_orbit_coupling_eV": 3.29, "spin_orbit_coupling_included": true, "bare_ionisation_energy_eV": 7.1, "bare_electron_affinity_eV": 2.61}, "film": {"formula": "HfMo2", "space_group": "Fd-3m", "lattice_lengths_A": [7.535, 7.535, 7.535], "face": "(100)", "cells_in_the_ending": 1, "outer_planes_before_relaxing": "Hf, Mo₂ at 0.9 Å, Hf at 1.9 Å, Mo₂ at 2.8 Å", "on_the_relaxed_bare_face": "each element's outermost atom lies at a depth of 0.0 Å for Hf and 0.7 Å for Mo", "note": "The lattice lengths are the unstrained crystal's, and the bare levels the strained film's.", "bare_work_function_eV": 4.04}, "fit": "2 cells of HfMo₂(100) on 1 of Gd₂Ti₂O₇(100), with [010] along [011], in 51.3 Å² and 130 atoms; the film is strained by −4.9% and −4.9% in the plane and +5.5% along its normal", "values": {"electron_barrier_eV": 0.44, "hole_barrier_eV": 4.05, "work_of_separation_J_per_m2": 2.07, "shortest_distance_across_A": 2.03, "interface_dipole_eV": 1.0}, "standard_errors": {"electron_barrier_eV": 0.2, "hole_barrier_eV": 0.2, "interface_dipole_eV": 0.2}, "definitions": {"electron_barrier_eV": "The substrate's conduction edge less the Fermi level.", "hole_barrier_eV": "The Fermi level less the substrate's valence edge.", "work_of_separation_J_per_m2": "The energy to part the interface into two relaxed slabs, with the film still strained.", "shortest_distance_across_A": "The shortest distance between an atom of the substrate and one of the film.", "interface_dipole_eV": "How far joining raises the film's levels against the substrate's, from where a common vacuum level puts them.", "standard_errors": "Rough allowances for tied endings, a field in a slab, charge in r²SCAN's bands or a semimetal's gap on the k-mesh. They aren't statistical, and leave out the method's own error."}, "search": ["the learned potential PET-MAD, with D3's dispersion, relaxed 96 placings of 6 pairs of endings, and has a work of separation of 2.29 J/m² for this one", "Gd₂Ti₂O₇ ends, before relaxing and in one cell of its face, in O, GdTi at 1.3 Å, O at 2.1 Å, O₄ at 2.5 Å (the cut goes through a plane of O₅, and leaves it partly filled, with O)", "HfMo₂ ends, before relaxing and in one cell of its face, in Hf, Mo₂ at 0.9 Å, Hf at 1.9 Å, Mo₂ at 2.8 Å", "the potential has no spin, and was given Y in place of Gd"], "other_endings": ["in the same DFT with Gd₂Ti₂O₇ ending in O₂, GdTi at 1.3 Å, O at 2.1 Å, O₃ at 2.5 Å (the cut goes through a plane of O₅, and leaves it partly filled, with O₂), which ranks 0.19 J/m² behind: electron barrier 0.44 eV, hole barrier 4.05 eV, dipole −0.87 eV and work of separation 2.02 J/m², with a bare ionisation energy of 8.96 eV for Gd₂Ti₂O₇ and Hf–O nearest across (its joined cell's furthest atom, of O, moved 0.70 Å; less sure, for charge in r²SCAN's own bands and a rearranged bare slab)", "in the same DFT with Gd₂Ti₂O₇ ending in O₂, GdTi at 1.3 Å, O at 2.1 Å, O₃ at 2.5 Å (the cut goes through a plane of O₅, and leaves it partly filled, with O₂) and HfMo₂ ending in Mo₂, Hf at 0.9 Å, Mo₂ at 1.9 Å, Hf at 2.8 Å, which ranks 0.38 J/m² behind: electron barrier 0.42 eV, hole barrier 4.07 eV, dipole −1.10 eV and work of separation 1.83 J/m², with a bare ionisation energy of 8.96 eV for Gd₂Ti₂O₇, a bare work function of 3.80 eV for HfMo₂ and Mo–O nearest across (its joined cell's furthest atom, of O, moved 0.82 Å; less sure, for charge in r²SCAN's own bands and a rearranged bare slab)"], "bonding": "shortest distance across 2.03 Å (Hf–O, the film's atom first); contacts within 1.17 times their covalent radii and 0.7 Å of both atoms' shortest: Hf–O 7.8 per nm² at 2.03–2.26 Å, Mo–O 3.9 per nm² at 2.21–2.23 Å, Mo–Ti 1.9 per nm² at 2.77 Å, Hf–Ti 1.9 per nm² at 2.94 Å, Mo–Gd 1.9 per nm² at 3.17 Å, Hf–Gd 1.9 per nm² at 3.60 Å", "structure": {"cell_A": [[7.165, 0.0, 0.0], [0.0, 7.165, 0.0], [0.0, 0.0, 50.4]], "symbols": "O Gd Ti O O O O O O Gd Gd Ti Ti O O O O O O O Gd Gd Ti Ti O O O O O O O Gd Gd Ti Ti O O O O O O O Gd Gd Ti Ti O O O O O O O Gd Gd Ti Ti O O O O O O O Gd Gd Ti Ti O O O O O O O Gd Gd Ti Ti O O O O O O Gd Ti O Mo Mo Hf Mo Mo Hf Mo Mo Hf Mo Mo Hf Mo Mo Hf Mo Mo Hf Mo Mo Hf Mo Mo Hf Mo Mo Hf Mo Mo Hf Mo Mo Hf Mo Mo Hf Mo Mo Hf Mo Mo Hf", "substrate_atoms": 88, "positions_from_the_learned_potential_A": [[5.51, 2.29, 7.63], [5.75, 0.44, 8.89], [5.38, 3.55, 8.89], [3.74, 4.0, 9.49], [3.88, 0.13, 9.79], [6.36, 5.14, 9.37], [1.28, 2.47, 9.91], [5.6, 2.27, 10.16], [0.01, 0.13, 10.52], [3.26, 2.05, 10.75], [3.55, 5.62, 11.15], [7.05, 5.51, 11.14], [0.16, 1.99, 11.19], [0.0, 3.74, 12.04], [3.57, 3.66, 12.3], [1.52, 5.79, 12.11], [5.84, 1.51, 12.53], [1.57, 1.57, 12.37], [5.59, 5.75, 12.18], [3.57, 7.15, 12.92], [1.84, 3.6, 13.64], [5.36, 3.55, 13.57], [5.39, 0.12, 13.62], [1.83, 0.04, 13.64], [0.0, 0.0, 14.4], [-0.0, 3.58, 14.87], [2.12, 1.46, 14.87], [5.04, 5.7, 14.87], [2.12, 5.7, 14.87], [5.04, 1.46, 14.87], [3.58, 3.58, 15.34], [-0.0, 5.37, 16.14], [-0.0, 1.79, 16.14], [3.58, 1.79, 16.14], [3.58, 5.37, 16.14], [3.58, -0.0, 16.94], [0.0, 0.0, 17.4], [5.04, 2.12, 17.4], [2.12, 5.04, 17.4], [5.04, 5.04, 17.4], [2.12, 2.12, 17.4], [-0.0, 3.58, 17.87], [5.37, -0.0, 18.67], [1.79, -0.0, 18.67], [1.79, 3.58, 18.67], [5.37, 3.58, 18.67], [3.58, 3.58, 19.47], [3.58, -0.0, 19.94], [5.7, 5.04, 19.94], [1.46, 2.12, 19.94], [5.7, 2.12, 19.94], [1.46, 5.04, 19.94], [0.0, 0.0, 20.4], [3.58, 1.79, 21.2], [3.58, 5.37, 21.2], [-0.0, 5.37, 21.2], [-0.0, 1.79, 21.2], [-0.0, 3.58, 22.0], [3.58, 3.58, 22.47], [1.46, 5.7, 22.47], [5.7, 1.46, 22.47], [1.46, 1.46, 22.47], [5.7, 5.7, 22.47], [3.58, 7.16, 22.94], [1.75, 3.57, 23.65], [5.37, 3.6, 23.7], [5.37, 7.15, 23.64], [1.79, 7.06, 23.69], [0.0, 7.14, 24.51], [7.15, 3.54, 24.9], [2.0, 1.55, 25.14], [5.13, 5.68, 24.96], [2.15, 5.69, 24.94], [5.07, 1.51, 25.12], [3.64, 3.62, 25.46], [0.06, 5.37, 26.11], [7.07, 1.62, 26.1], [3.49, 1.84, 26.15], [3.8, 5.4, 26.29], [3.6, 0.08, 26.83], [0.04, 7.08, 27.66], [2.22, 5.14, 27.43], [5.21, 5.14, 27.56], [2.96, 2.31, 28.05], [0.13, 3.28, 27.5], [2.18, 7.12, 28.57], [1.58, 3.69, 28.43], [0.86, 5.16, 29.59], [6.1, 5.14, 42.75], [0.93, 7.14, 42.77], [7.09, 2.54, 41.81], [0.82, 5.24, 40.88], [6.19, 7.03, 40.88], [5.29, 4.34, 39.89], [2.61, 5.24, 38.9], [0.81, 3.45, 38.89], [7.08, 6.13, 37.9], [4.4, 5.24, 36.93], [6.19, 3.45, 36.93], [1.71, 4.34, 35.93], [6.18, 5.25, 34.96], [0.81, 7.03, 34.95], [7.08, 2.54, 33.97], [0.81, 5.24, 33.02], [6.19, 7.05, 32.95], [5.28, 4.37, 32.1], [2.62, 5.21, 30.97], [0.69, 3.43, 30.99], [6.11, 5.88, 29.19], [2.51, 1.56, 42.75], [4.51, 3.56, 42.77], [3.51, 6.13, 41.81], [4.4, 1.66, 40.88], [2.61, 3.45, 40.88], [1.71, 0.76, 39.89], [6.19, 1.66, 38.9], [4.4, 7.03, 38.89], [3.5, 2.55, 37.9], [0.81, 1.66, 36.93], [2.61, 7.03, 36.93], [5.29, 0.76, 35.93], [2.6, 1.66, 34.96], [4.39, 3.45, 34.96], [3.5, 6.14, 33.98], [4.41, 1.66, 33.0], [2.6, 3.45, 32.98], [1.72, 0.77, 32.04], [6.28, 1.61, 30.97], [4.27, 7.03, 30.98], [3.68, 2.57, 30.16]], "relaxed_positions_A": [[5.51, 2.29, 7.63], [5.75, 0.44, 8.89], [5.38, 3.55, 8.89], [3.74, 4.0, 9.49], [3.88, 0.13, 9.79], [6.36, 5.14, 9.37], [1.28, 2.47, 9.91], [5.6, 2.27, 10.16], [0.01, 0.13, 10.52], [3.26, 2.05, 10.75], [3.55, 5.62, 11.15], [7.05, 5.51, 11.14], [0.16, 1.99, 11.19], [0.0, 3.74, 12.04], [3.57, 3.66, 12.3], [1.52, 5.79, 12.11], [5.84, 1.51, 12.53], [1.57, 1.57, 12.37], [5.59, 5.75, 12.18], [3.57, 7.15, 12.92], [1.84, 3.6, 13.64], [5.36, 3.55, 13.57], [5.39, 0.12, 13.62], [1.83, 0.04, 13.64], [0.0, 0.0, 14.4], [0.0, 3.58, 14.87], [2.12, 1.46, 14.87], [5.04, 5.7, 14.87], [2.12, 5.7, 14.87], [5.04, 1.46, 14.87], [3.58, 3.58, 15.34], [0.0, 5.37, 16.14], [0.0, 1.79, 16.14], [3.58, 1.79, 16.14], [3.58, 5.37, 16.14], [3.58, 0.0, 16.94], [0.0, 0.0, 17.4], [5.04, 2.12, 17.4], [2.12, 5.04, 17.4], [5.04, 5.04, 17.4], [2.12, 2.12, 17.4], [0.0, 3.58, 17.87], [5.37, 0.0, 18.67], [1.79, 0.0, 18.67], [1.79, 3.58, 18.67], [5.37, 3.58, 18.67], [3.58, 3.58, 19.47], [3.58, 0.0, 19.94], [5.7, 5.04, 19.94], [1.46, 2.12, 19.94], [5.7, 2.12, 19.94], [1.46, 5.04, 19.94], [0.0, 0.0, 20.4], [3.58, 1.79, 21.2], [3.58, 5.37, 21.2], [0.0, 5.37, 21.2], [0.0, 1.79, 21.2], [0.0, 3.58, 22.0], [3.58, 3.58, 22.47], [1.46, 5.7, 22.47], [5.7, 1.46, 22.47], [1.46, 1.46, 22.47], [5.7, 5.7, 22.47], [3.58, 7.16, 22.94], [1.76, 3.57, 23.7], [5.37, 3.6, 23.73], [5.38, 7.15, 23.67], [1.8, 7.07, 23.72], [0.0, 7.15, 24.52], [7.15, 3.52, 24.96], [2.0, 1.54, 25.16], [5.13, 5.67, 24.98], [2.14, 5.69, 24.95], [5.04, 1.51, 25.11], [3.63, 3.61, 25.48], [0.06, 5.37, 26.17], [7.03, 1.61, 26.2], [3.48, 1.83, 26.19], [3.81, 5.39, 26.32], [3.6, 0.08, 26.82], [0.05, 7.06, 27.75], [2.24, 5.12, 27.44], [5.18, 5.16, 27.6], [2.93, 2.3, 28.11], [0.11, 3.33, 27.56], [2.22, 7.11, 28.63], [1.6, 3.7, 28.47], [0.89, 5.17, 29.61], [6.1, 5.15, 42.86], [0.94, 7.16, 42.88], [7.1, 2.56, 41.91], [0.82, 5.26, 40.99], [6.2, 7.04, 40.99], [5.3, 4.36, 40.0], [2.61, 5.26, 39.0], [0.82, 3.46, 39.0], [7.09, 6.15, 38.01], [4.4, 5.26, 37.03], [6.2, 3.46, 37.03], [1.72, 4.36, 36.04], [6.19, 5.27, 35.04], [0.82, 7.04, 35.04], [7.1, 2.56, 34.04], [0.81, 5.24, 33.08], [6.2, 7.05, 32.98], [5.28, 4.34, 32.16], [2.63, 5.2, 31.01], [0.68, 3.52, 31.07], [6.12, 5.87, 29.25], [2.52, 1.57, 42.86], [4.52, 3.57, 42.88], [3.51, 6.14, 41.91], [4.41, 1.67, 40.99], [2.62, 3.46, 40.99], [1.72, 0.77, 40.0], [6.2, 1.67, 39.0], [4.41, 7.05, 39.0], [3.51, 2.57, 38.01], [0.82, 1.67, 37.03], [2.61, 7.05, 37.03], [5.3, 0.78, 36.04], [2.61, 1.67, 35.05], [4.41, 3.46, 35.06], [3.5, 6.14, 34.06], [4.42, 1.66, 33.08], [2.62, 3.47, 33.05], [1.74, 0.79, 32.1], [6.31, 1.59, 31.02], [4.29, 7.03, 31.03], [3.66, 2.56, 30.23]], "largest_force_eV_per_A": 0.047}, "notes_on_the_results": {"warnings": ["Gd₂Ti₂O₇'s bare levels, and so the dipole, are those of its partly filled plane, and may be far from a real surface's. So may the line-up, where the crystals hardly bond.", "The Fermi level has reached r²SCAN's own conduction band, whose carriers hold it back, so the barriers are less sure. The edges are read just behind the relaxed atoms.", "The joined cell has rearranged, moving an atom of Hf in HfMo₂ by 1.3 Å, and another search could end elsewhere.", "The crystals have begun to react or mix, and the values include that. These atoms have lost at least half of their shortest bonds to their own crystal, and are bonded to the other: 1 Hf of HfMo₂ (from Mo to O)."]}, "run_times": ["structure search with the learned potential PET-MAD and D3 (130 atoms): 767 s on 16 vCPUs (AMD EPYC).", "r²SCAN+rVV10 potentials and edges of a bulk crystal in our DFT code (22 atoms): 9 s on 16 vCPUs (AMD EPYC).", "HSE06 band edges of a bulk crystal in our DFT code (22 atoms): 91 s on 60 vCPUs (AMD EPYC).", "r²SCAN+rVV10 relaxation of a slab in our DFT code, 6 runs (88 to 130 atoms): 239 to 3,815 s each on 16 vCPUs (Intel Xeon).", "r²SCAN+rVV10 single point of a slab in our DFT code, 3 runs (130 atoms): 2,129 to 7,706 s each on 60 vCPUs (Intel Xeon).", "r²SCAN+rVV10 single point of a slab in our DFT code, 2 runs (88 atoms): 505 to 654 s each on 16 vCPUs (Intel Xeon).", "r²SCAN+rVV10 relaxation of a slab in our DFT code, 2 runs (42 atoms): 86 to 100 s each on 16 vCPUs (Intel Xeon).", "r²SCAN+rVV10 single point of a slab in our DFT code, 2 runs (42 atoms): 88 to 117 s each on 16 vCPUs (Intel Xeon)."]}